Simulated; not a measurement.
{"subject": "Diffusion of Al as an interstitial, or on a site beside an interstitial Si atom, at charge +1, along the Σ5 (310)[001] symmetric tilt boundary of Si (diamond)", "series": ["Interstitials diffusing along the Σ5 (310)[001] symmetric tilt boundary of Si (diamond), in which the moving element or its charge changes", "Diffusion of Al as an interstitial, or on a site beside an interstitial Si atom, at charge +1, along grain boundaries of Si (diamond), in which the boundary changes"], "method": "Plane-wave PAW r²SCAN, at a cutoff of 300 eV, with no spin–orbit coupling, zero-point energy, tunnelling or entropy. The periodic cell has 144 sites and one defect, 10.2 Å from its images. Its size is fixed, as are the atoms at its second boundary, 15.6 Å away. The perfect crystal's cell has 216 sites, and meshes that are about as dense. A learned potential proposed the defect's forms and the hops between them, some of several atoms at once, within about 4.5 Å of the boundary. An optimiser of ours then relaxed on r²SCAN's forces the forms that might be lowest, and the forms and saddles of the lowest routes, aiming at 0.03 eV/Å, on 6 k-points and with a Gaussian smearing of 0.01 eV. Those runs had no spin. Each relaxed hop was traced from end to end, in steps that move no atom by more than about 0.7 Å, so a short one may have no points but its ends and its top. No frequencies were calculated. Each energy is a single point on 6 k-points, with a search for lower electronic states, extrapolated from a smearing of 0.01 eV. In the hybrids that search is the program's lighter one. The other methods are such single points on r²SCAN's deciding structures, on 6 k-points, scaled to their own volume of Si: HSE06 (300 eV, lengths × 0.999), DD-PBE0 (300 eV, lengths × 1.0024) and PBEsol (300 eV, lengths × 0.9978). Lengths, charges and moments are r²SCAN's. DD-PBE0 is a dielectric-dependent hybrid, whose share of exact exchange, 0.085, is one over r²SCAN's electronic permittivity of the host. The cell's charge is fixed, on a uniform background, with no correction for its images. Levels are means over the k-points, counted from the perfect crystal's valence edge. One with little share near the defect is the host's. The cell's charge bends the bands, and so shifts them by tenths of an eV or more. A route is a chain of hops that carries Al on without end, at least partly along the named direction, and its migration barrier is its highest point over that defect's lowest form. A guest and its vacancy or extra atom travel together, within about half the cell's width, so routes on which they part are left out. Each migration barrier counts from the lowest state in its own cell, so where the boundary binds the mover it can have a higher one than the crystal and still carry more.", "known_errors": "In random cases with a gap, a second search, twice as hard and on another potential, changed the easiest direction's value by 0.14 eV on average (10% of the mean value), and by over 0.1 eV in 2 of 12, and the other direction's by 0.05 eV on average (3% of the mean value), and by over 0.1 eV in 1 of 10. In tests, mostly of metals' grain boundaries, a new search in a cell of about twice the area changed the easiest direction's value by 0.15 eV on average (8% of the mean value), and by over 0.1 eV in 7 of 12, and the other direction's by 0.13 eV on average (6% of the mean value), and by over 0.1 eV in 3 of 11. One ordered boundary or interface at 0 K isn't a real one, which is more disordered and has many routes.", "lab_check": "Too few measurements could be compared to pass or fail our migration barriers in semiconductors. The mean error of r²SCAN was 1.39 eV for 5 activation energies of guests in polycrystalline Si, two of them of one guest (51% of their size, with 4 of ours too low). A dopant's measured one includes the cost of forming the defect that carries it, which a migration barrier doesn't. Counted instead from the dopant on its site, as we did only afterwards, As's two values are 30 and 33% too low.", "clean_boundary": {"method": "r²SCAN", "crystal": "diamond", "sigma": 5, "disorientation_deg": 36.87, "energy_J_m2": 0.403, "excess_volume_A": 0.14, "work_of_separation_J_m2": 2.89, "roomiest_hole_radius_A": 2.53, "roomiest_hole_radius_in_the_bulk_A": 2.36, "repeat_in_coincidence_cells": 1, "found_by": "A search of 964 trials on interatomic potentials, ranked by the learned PET-MAD, varied the grains' slide, the boundary's number of atoms and its repeat, at the crystal's composition. r²SCAN relaxed the lowest candidates, and this is the lowest of those that ended soundly, or the simplest that ties with it."}, "gap_of_the_perfect_crystal_eV": {"r²SCAN": 0.77, "HSE06": 1.13, "DD-PBE0": 0.99, "PBEsol": 0.47}, "doubts": ["Some of these results are doubtful; see the notes after them."], "in_the_perfect_crystal": [{"defect": "Al as an interstitial, or on a site beside an interstitial Si atom", "searched": {"PET-MAD": {"starts": 78, "forms": 3, "paths": 33}, "r²SCAN": {"forms": 3, "paths": 1, "further_tops_looked_at": 1}}, "forms": [{"form": "A", "Al": {"neighbours_A": {"Si": [2.48, 2.48, 2.48, 2.48, 2.76, 2.76, 2.76, 2.76, 2.77, 2.77]}, "next_atom_beyond_those_A": 4.53, "Voronoi_volume_A3": 15.8, "from_the_nearest_Si_site_A": 2.35, "Bader_charge_e": 1.63}, "levels": {"r²SCAN": {"highest_filled": {"eV": 0.26, "share_near_the_defect": 0.41}, "lowest_empty": {"eV": 0.91, "share_near_the_defect": 0.12}}, "HSE06": {"highest_filled": {"eV": 0.42, "share_near_the_defect": 0.43}, "lowest_empty": {"eV": 1.27, "share_near_the_defect": 0.12}}}, "over_the_lowest_form_eV": {"r²SCAN": 0.0}}, {"form": "B", "Al": {"neighbours_A": {"Si": [2.35, 2.37, 2.56, 2.56, 2.56]}, "next_atom_beyond_those_A": 3.67, "Voronoi_volume_A3": 21.0, "from_the_nearest_Si_site_A": 0.33, "Bader_charge_e": 1.9}, "Si_atom_farthest_off_a_site": {"neighbours_A": {"Al": [2.37], "Si": [2.58, 2.58, 2.58, 2.59, 2.59, 2.59, 2.96, 2.96, 2.96]}, "next_atom_beyond_those_A": 4.36, "Voronoi_volume_A3": 16.0, "from_the_nearest_Si_site_A": 2.03}, "Al_to_that_A": 2.37, "host_atoms_well_off_their_sites": 1, "levels": {"r²SCAN": {"highest_filled": {"eV": -0.17, "share_near_the_defect": 0.05}, "lowest_empty": {"eV": 0.88, "share_near_the_defect": 0.19}}}, "over_the_lowest_form_eV": {"r²SCAN": 0.49}}], "main_hops": [{"hop": 1, "between_forms": ["A", "B"], "atoms_that_move_A": [["Al", 2.27], ["Si", 2.0]], "Al_at_the_top": {"neighbours_A": {"Si": [2.4, 2.51, 2.62, 2.71, 2.71, 2.72, 2.72, 2.98, 2.98]}, "next_atom_beyond_those_A": 3.27, "Voronoi_volume_A3": 17.6, "moment_muB": 0.15}, "levels": {"r²SCAN": {"highest_filled": {"eV": 0.17, "share_near_the_defect": 0.51}, "lowest_empty": {"eV": 0.54, "share_near_the_defect": 0.55}}, "HSE06": {"highest_filled": {"eV": 0.34, "share_near_the_defect": 0.54}, "lowest_empty": {"eV": 0.84, "share_near_the_defect": 0.57}}}, "top_over_its_two_ends_eV": {"r²SCAN": [1.21, 0.71]}, "top_over_the_lowest_form_eV": {"r²SCAN": 1.21}}], "lowest_route_in_any_direction": {"hops_in_a_repeat": 2, "repeat_A": 3.85, "highest_hop": 1, "migration_barrier_eV": {"r²SCAN": 1.21, "HSE06": 1.22, "DD-PBE0": 1.2, "PBEsol": 1.17}}}], "at_the_boundary": [{"defect": "Al as an interstitial, or on a site beside an interstitial Si atom", "searched": {"PET-MAD": {"starts": 206, "forms": 64, "paths": 284}, "r²SCAN": {"forms": 25, "paths": 9, "further_tops_looked_at": 12}}, "forms": [{"form": "A", "Al": {"height_A": 0.51, "neighbours_A": {"Si": [2.55, 2.56, 2.64, 2.69, 2.7, 2.75, 2.77, 2.87, 3.17, 3.21, 3.28]}, "next_atom_beyond_those_A": 3.79, "Voronoi_volume_A3": 18.2, "from_the_nearest_Si_site_A": 2.39, "Bader_charge_e": 1.28}, "levels": {"r²SCAN": {"highest_filled": {"eV": -0.03, "share_near_the_defect": 0.39}, "lowest_empty": {"eV": 0.75, "share_near_the_defect": 0.35}}, "HSE06": {"highest_filled": {"eV": 0.05, "share_near_the_defect": 0.42}, "lowest_empty": {"eV": 1.1, "share_near_the_defect": 0.35}}}, "over_the_lowest_form_eV": {"r²SCAN": 0.0}}, {"form": "B", "Al": {"height_A": 2.15, "neighbours_A": {"Si": [2.56, 2.63, 2.63, 2.66, 2.7, 2.72, 2.88, 2.9, 2.94, 3.24, 3.25]}, "next_atom_beyond_those_A": 3.97, "Voronoi_volume_A3": 18.3, "from_the_nearest_Si_site_A": 2.41, "Bader_charge_e": 1.24}, "levels": {"r²SCAN": {"highest_filled": {"eV": 0.0, "share_near_the_defect": 0.44}, "lowest_empty": {"eV": 0.77, "share_near_the_defect": 0.34}}, "HSE06": {"highest_filled": {"eV": 0.09, "share_near_the_defect": 0.47}, "lowest_empty": {"eV": 1.13, "share_near_the_defect": 0.35}}}, "over_the_lowest_form_eV": {"r²SCAN": 0.02}}, {"form": "C", "Al": {"height_A": 1.45, "neighbours_A": {"Si": [2.55, 2.56, 2.62, 2.64, 2.74, 2.79, 2.9, 2.98, 3.03, 3.05]}, "next_atom_beyond_those_A": 3.33, "Voronoi_volume_A3": 18.6, "from_the_nearest_Si_site_A": 2.39}, "levels": {"r²SCAN": {"highest_filled": {"eV": -0.07, "share_near_the_defect": 0.42}, "lowest_empty": {"eV": 0.82, "share_near_the_defect": 0.3}}}, "over_the_lowest_form_eV": {"r²SCAN": 0.05}}, {"form": "D", "Al": {"height_A": 0.72, "neighbours_A": {"Si": [2.39, 2.4, 2.55, 2.67, 2.74]}, "next_atom_beyond_those_A": 3.35, "Voronoi_volume_A3": 22.2, "from_the_nearest_Si_site_A": 0.49, "Bader_charge_e": 1.8}, "Si_atom_farthest_off_a_site": {"height_A": 1.62, "neighbours_A": {"Al": [2.4], "Si": [2.43, 2.48, 2.64, 2.79, 2.82]}, "next_atom_beyond_those_A": 3.08, "Voronoi_volume_A3": 18.8, "from_the_nearest_Si_site_A": 1.91}, "Al_to_that_A": 2.4, "host_atoms_well_off_their_sites": 1, "levels": {"r²SCAN": {"highest_filled": {"eV": -0.34, "share_near_the_defect": 0.25}, "lowest_empty": {"eV": 0.62, "share_near_the_defect": 0.43}}}, "over_the_lowest_form_eV": {"r²SCAN": 0.37}}], "main_hops": [{"hop": 1, "between_forms": ["B", "C"], "atoms_that_move_A": [["Al", 1.99]], "Al_at_the_top": {"height_A": 1.66, "neighbours_A": {"Si": [2.53, 2.54, 2.57, 2.58, 2.73, 2.8, 2.97]}, "next_atom_beyond_those_A": 3.27, "Voronoi_volume_A3": 19.4, "moment_muB": 0.0}, "levels": {"r²SCAN": {"highest_filled": {"eV": 0.0, "share_near_the_defect": 0.5}, "lowest_empty": {"eV": 0.62, "share_near_the_defect": 0.51}}, "HSE06": {"highest_filled": {"eV": 0.08, "share_near_the_defect": 0.51}, "lowest_empty": {"eV": 0.97, "share_near_the_defect": 0.52}}}, "top_over_its_two_ends_eV": {"r²SCAN": [0.48, 0.45]}, "top_over_the_lowest_form_eV": {"r²SCAN": 0.5}}, {"hop": 2, "between_forms": ["D", "A"], "atoms_that_move_A": [["Al", 2.21], ["Si", 1.85]], "Al_at_the_top": {"height_A": 0.21, "neighbours_A": {"Si": [2.5, 2.52, 2.75, 2.83, 2.84, 2.94, 2.98, 3.02, 3.11]}, "next_atom_beyond_those_A": 3.35, "Voronoi_volume_A3": 19.7, "Bader_charge_e": 1.37, "moment_muB": -0.15}, "levels": {"r²SCAN": {"highest_filled": {"eV": 0.0, "share_near_the_defect": 0.51}, "lowest_empty": {"eV": 0.42, "share_near_the_defect": 0.53}}, "HSE06": {"highest_filled": {"eV": 0.11, "share_near_the_defect": 0.53}, "lowest_empty": {"eV": 0.67, "share_near_the_defect": 0.55}}}, "top_over_its_two_ends_eV": {"r²SCAN": [0.43, 0.8]}, "top_over_the_lowest_form_eV": {"r²SCAN": 0.8}}, {"hop": 3, "between_forms": ["one that isn't listed", "one that isn't listed"], "atoms_that_move_A": [["Al", 2.82], ["Si", 1.77], ["Si", 1.29]], "Al_at_the_top": {"height_A": 0.88, "neighbours_A": {"Si": [2.5, 2.53, 2.74, 2.76, 2.82, 2.98, 3.01, 3.03]}, "next_atom_beyond_those_A": 3.19, "Voronoi_volume_A3": 19.9, "Bader_charge_e": 1.38, "moment_muB": 0.24}, "levels": {"r²SCAN": {"highest_filled": {"eV": 0.19, "share_near_the_defect": 0.63}, "lowest_empty": {"eV": 0.41, "share_near_the_defect": 0.59}, "cell_moment_muB": 1.33}, "HSE06": {"highest_filled": {"eV": 0.41, "share_near_the_defect": 0.65}, "lowest_empty": {"eV": 0.67, "share_near_the_defect": 0.61}, "cell_moment_muB": 1.33}}, "top_over_the_lowest_form_eV": {"r²SCAN": 0.81}}], "lowest_route_along_[001]": {"hops_in_a_repeat": 5, "repeat_A": {"[001]": 5.44, "[1-30]": 0.0}, "highest_hop": 1, "migration_barrier_eV": {"r²SCAN": 0.5, "HSE06": 0.49, "DD-PBE0": 0.48, "PBEsol": 0.47}}, "lowest_route_along_[1-30]": {"hops_in_a_repeat": 12, "repeat_A": {"[001]": 0.0, "[1-30]": 8.61}, "highest_hop": 3, "migration_barrier_eV": {"r²SCAN": 0.81, "HSE06": 0.95, "DD-PBE0": 0.91, "PBEsol": 0.86}}}], "result": {"in the perfect crystal": {"migration_barrier_eV": {"r²SCAN": 1.21, "HSE06": 1.22, "DD-PBE0": 1.2, "PBEsol": 1.17}}, "along [001]": {"migration_barrier_eV": {"r²SCAN": 0.5, "HSE06": 0.49, "DD-PBE0": 0.48, "PBEsol": 0.47}}, "along [1-30]": {"migration_barrier_eV": {"r²SCAN": 0.81, "HSE06": 0.95, "DD-PBE0": 0.91, "PBEsol": 0.86}}, "easiest_direction_less_the_perfect_crystal_eV": {"r²SCAN": -0.71, "HSE06": -0.72, "DD-PBE0": -0.73, "PBEsol": -0.7}, "agreement": "The methods agree on the sign. In r²SCAN, HSE06, DD-PBE0 and PBEsol the migration barrier is lower along the boundary. They span 0.03 eV, or 4% of the largest. A charged cell gives no segregation energy, so this doesn't say whether the boundary carries more or less than the crystal. A barrier can be higher only because the defect is bound.", "log10_rates": {"about": "The common logarithm of (kT/h) exp(−E/kT), per second, with that migration barrier as E. The prefactor is assumed, and entropies and correlation are left out, so it may be off by a few powers of ten. It's for a defect that is already there.", "at_400_C": {"easiest direction": {"r²SCAN": 9.4, "HSE06": 9.5, "DD-PBE0": 9.6, "PBEsol": 9.6, "spread": 0.2}, "perfect crystal": {"r²SCAN": 4.1, "HSE06": 4.0, "DD-PBE0": 4.2, "PBEsol": 4.4, "spread": 0.4}}, "at_1000_C": {"easiest direction": {"r²SCAN": 11.4, "HSE06": 11.5, "DD-PBE0": 11.5, "PBEsol": 11.6, "spread": 0.2}, "perfect crystal": {"r²SCAN": 8.6, "HSE06": 8.6, "DD-PBE0": 8.7, "PBEsol": 8.8, "spread": 0.2}}}}, "structures": {"of": "Al as an interstitial, or on a site beside an interstitial Si atom, at the boundary, relaxed in r²SCAN", "cell_A": [[5.4442, 8.6081, 0.0], [-5.4442, 8.6081, 0.0], [0.0, 0.0, 31.271]], "boundary_at_z_A": 15.64, "symbols": "Si Si Si Si Si Si Si Si Si Si Si Si Si Si Si Si Si Si Si Si Si Si Si Si Si Si Si Si Si Si Si Si Si Si Si Si Si Si Si Si Si Si Si Si Si Si Si Si Si Si Si Si Si Si Si Si Si Si Si Si Si Si Si Si Si Si Si Si Si Si Si Si Si Si Si Si Si Si Si Si Si Si Si Si Si Si Si Si Si Si Si Si Si Si Si Si Si Si Si Si Si Si Si Si Si Si Si Si Si Si Si Si Si Si Si Si Si Si Si Si Si Si Si Si Si Si Si Si Si Si Si Si Si Si Si Si Si Si Si Si Si Si Si Si Al", "lowest_form_A": [[4.72, 3.43, 0.38], [2.91, 1.88, 0.91], [3.71, 5.47, 0.99], [5.14, 7.25, 1.69], [1.07, 3.03, 1.89], [4.37, 7.33, 29.38], [0.31, 2.94, 29.58], [1.74, 1.17, 30.28], [2.53, 6.18, 30.36], [0.73, 7.73, 30.89], [4.72, 12.04, 0.38], [2.91, 10.48, 0.91], [3.71, 14.08, 0.99], [5.14, 15.86, 1.69], [1.07, 11.63, 1.89], [4.37, 15.94, 29.38], [0.31, 11.55, 29.58], [1.74, 9.77, 30.28], [2.53, 14.79, 30.36], [0.73, 16.34, 30.89], [3.82, 0.42, 2.55], [2.34, 4.78, 2.74], [1.02, 6.52, 3.51], [5.18, 2.08, 3.56], [2.43, 8.22, 4.31], [3.78, 3.84, 4.36], [5.12, 5.6, 5.21], [1.09, 1.28, 5.28], [3.76, 7.32, 6.07], [2.43, 3.02, 6.1], [1.05, 4.74, 6.92], [5.14, 0.4, 6.95], [2.4, 6.45, 7.8], [3.8, 2.14, 7.8], [5.14, 3.89, 8.64], [1.03, 8.15, 8.68], [2.43, 1.27, 9.51], [3.76, 5.58, 9.54], [1.08, 3.01, 10.32], [5.11, 7.3, 10.41], [3.76, 0.45, 11.26], [2.42, 4.69, 11.29], [5.17, 2.21, 12.04], [1.01, 6.39, 12.11], [2.33, 8.14, 12.88], [3.81, 3.86, 13.05], [0.96, 1.23, 13.69], [5.12, 5.66, 13.95], [3.69, 7.44, 14.64], [2.81, 2.36, 14.62], [4.72, 0.87, 15.22], [0.74, 5.18, 16.0], [2.53, 6.73, 16.54], [1.72, 3.11, 16.6], [0.3, 1.35, 17.34], [4.39, 5.66, 17.56], [1.67, 8.18, 18.22], [3.09, 3.86, 18.39], [4.45, 2.11, 19.14], [0.28, 6.55, 19.23], [3.04, 0.43, 19.97], [1.65, 4.78, 20.05], [0.33, 3.01, 20.87], [4.37, 7.34, 20.94], [1.7, 1.3, 21.73], [3.03, 5.6, 21.77], [4.4, 3.86, 22.58], [0.3, 8.22, 22.62], [3.05, 2.16, 23.47], [1.65, 6.47, 23.46], [0.3, 4.72, 24.31], [4.4, 0.46, 24.35], [3.02, 7.34, 25.16], [1.68, 3.03, 25.21], [4.36, 5.59, 25.99], [0.33, 1.31, 26.06], [1.66, 8.15, 26.91], [3.02, 3.92, 26.96], [0.26, 6.39, 27.71], [4.42, 2.22, 27.76], [3.1, 0.48, 28.53], [1.62, 4.73, 28.72], [3.82, 9.03, 2.55], [2.34, 13.38, 2.74], [1.02, 15.13, 3.51], [5.18, 10.69, 3.57], [2.43, 16.82, 4.31], [3.78, 12.45, 4.36], [5.12, 14.21, 5.2], [1.09, 9.88, 5.28], [3.76, 15.92, 6.06], [2.43, 11.63, 6.1], [1.05, 13.35, 6.92], [5.14, 9.01, 6.96], [2.4, 15.06, 7.8], [3.8, 10.75, 7.8], [5.14, 12.5, 8.64], [1.04, 16.76, 8.69], [2.41, 9.88, 9.49], [3.75, 14.19, 9.54], [1.08, 11.62, 10.32], [5.11, 15.91, 10.41], [3.75, 9.05, 11.23], [2.42, 13.29, 11.3], [5.13, 10.81, 12.0], [1.01, 14.98, 12.11], [2.32, 16.73, 12.89], [3.82, 12.48, 13.04], [1.07, 9.91, 13.73], [5.14, 14.25, 13.92], [3.73, 16.04, 14.62], [2.91, 11.05, 14.7], [4.68, 9.48, 15.26], [0.84, 13.93, 16.03], [2.65, 15.43, 16.58], [1.81, 11.8, 16.63], [0.35, 9.97, 17.31], [4.43, 14.2, 17.55], [1.66, 16.83, 18.22], [3.14, 12.47, 18.41], [4.44, 10.7, 19.16], [0.32, 15.16, 19.25], [3.04, 9.01, 19.98], [1.69, 13.38, 20.03], [0.34, 11.63, 20.86], [4.37, 15.96, 20.94], [1.69, 9.9, 21.72], [3.03, 14.22, 21.77], [4.4, 12.48, 22.58], [0.31, 16.82, 22.63], [3.04, 10.78, 23.46], [1.65, 15.08, 23.47], [0.3, 13.33, 24.31], [4.4, 9.07, 24.35], [3.02, 15.94, 25.17], [1.68, 11.63, 25.21], [4.36, 14.2, 25.99], [0.33, 9.91, 26.07], [1.66, 16.76, 26.91], [3.02, 12.53, 26.96], [0.26, 15.0, 27.7], [4.42, 10.83, 27.76], [3.1, 9.08, 28.53], [1.62, 13.34, 28.72], [-0.91, 12.05, 16.15]], "top_of_the_easiest_route_A": [[4.72, 3.43, 0.38], [2.91, 1.88, 0.91], [3.71, 5.47, 0.99], [5.14, 7.25, 1.69], [1.07, 3.03, 1.89], [4.37, 7.33, 29.38], [0.31, 2.94, 29.58], [1.74, 1.17, 30.28], [2.53, 6.18, 30.36], [0.73, 7.73, 30.89], [4.72, 12.04, 0.38], [2.91, 10.48, 0.91], [3.71, 14.08, 0.99], [5.14, 15.86, 1.69], [1.07, 11.63, 1.89], [4.37, 15.94, 29.38], [0.31, 11.55, 29.58], [1.74, 9.77, 30.28], [2.53, 14.79, 30.36], [0.73, 16.34, 30.89], [3.83, 0.43, 2.55], [2.35, 4.78, 2.74], [1.03, 6.52, 3.5], [5.19, 2.08, 3.57], [2.45, 8.22, 4.31], [3.8, 3.85, 4.36], [5.14, 5.6, 5.2], [1.11, 1.28, 5.28], [3.78, 7.32, 6.06], [2.46, 3.02, 6.1], [1.08, 4.75, 6.92], [5.18, 0.4, 6.95], [2.43, 6.45, 7.8], [3.84, 2.14, 7.79], [5.18, 3.89, 8.64], [1.08, 8.16, 8.69], [2.48, 1.28, 9.49], [3.78, 5.58, 9.54], [1.15, 3.02, 10.31], [5.14, 7.29, 10.39], [3.8, 0.46, 11.25], [2.44, 4.72, 11.3], [5.18, 2.26, 12.05], [1.03, 6.41, 12.12], [2.33, 8.19, 12.88], [3.8, 3.88, 13.08], [1.1, 1.23, 13.75], [3.58, 7.52, 14.71], [2.91, 2.42, 14.74], [4.72, 0.88, 15.25], [0.7, 5.17, 16.04], [2.45, 6.76, 16.6], [1.73, 3.14, 16.63], [0.31, 1.37, 17.37], [4.27, 5.62, 17.61], [1.56, 8.2, 18.24], [3.05, 3.83, 18.42], [4.4, 2.1, 19.16], [0.21, 6.53, 19.23], [3.0, 0.4, 19.98], [1.61, 4.77, 20.03], [0.28, 3.01, 20.87], [4.32, 7.34, 20.96], [1.65, 1.3, 21.73], [2.98, 5.59, 21.77], [4.36, 3.86, 22.58], [0.27, 8.2, 22.63], [3.01, 2.16, 23.46], [1.62, 6.46, 23.47], [0.27, 4.71, 24.31], [4.37, 0.45, 24.35], [2.99, 7.33, 25.17], [1.66, 3.02, 25.21], [4.33, 5.59, 25.99], [0.31, 1.3, 26.07], [1.64, 8.15, 26.91], [3.0, 3.92, 26.96], [0.25, 6.39, 27.7], [4.41, 2.22, 27.77], [3.09, 0.47, 28.53], [1.61, 4.73, 28.72], [3.83, 9.04, 2.55], [2.35, 13.38, 2.74], [1.03, 15.13, 3.5], [5.19, 10.69, 3.57], [2.44, 16.83, 4.31], [3.8, 12.45, 4.36], [5.14, 14.21, 5.2], [1.12, 9.89, 5.28], [3.79, 15.93, 6.06], [2.46, 11.63, 6.1], [1.08, 13.36, 6.92], [5.17, 9.01, 6.96], [2.43, 15.07, 7.79], [3.82, 10.76, 7.81], [5.18, 12.5, 8.64], [1.08, 16.77, 8.69], [2.46, 9.89, 9.51], [3.8, 14.21, 9.51], [1.11, 11.63, 10.33], [5.14, 15.93, 10.4], [3.8, 9.04, 11.25], [2.48, 13.29, 11.28], [5.3, 10.73, 12.0], [1.01, 14.98, 12.14], [2.38, 16.72, 12.89], [4.0, 12.4, 12.99], [1.06, 9.95, 13.74], [5.16, 14.26, 13.94], [3.71, 16.02, 14.64], [3.0, 10.99, 14.74], [4.78, 9.44, 15.3], [0.62, 13.86, 16.11], [2.52, 15.36, 16.55], [1.72, 11.76, 16.62], [0.28, 9.98, 17.34], [4.34, 14.2, 17.54], [1.6, 16.79, 18.23], [3.07, 12.46, 18.39], [4.39, 10.7, 19.16], [0.23, 15.15, 19.24], [2.98, 9.01, 19.98], [1.63, 13.38, 20.02], [0.29, 11.62, 20.87], [4.32, 15.94, 20.96], [1.65, 9.9, 21.74], [2.97, 14.2, 21.77], [4.36, 12.47, 22.59], [0.27, 16.82, 22.63], [3.01, 10.76, 23.48], [1.61, 15.07, 23.47], [0.27, 13.32, 24.31], [4.37, 9.06, 24.36], [2.99, 15.94, 25.17], [1.66, 11.63, 25.21], [4.33, 14.2, 25.99], [0.3, 9.91, 26.07], [1.65, 16.76, 26.91], [3.0, 12.52, 26.96], [0.25, 14.99, 27.7], [4.41, 10.83, 27.77], [3.09, 9.08, 28.53], [1.61, 13.34, 28.72], [4.97, 5.76, 13.98], [7.23, 4.51, 13.98]]}, "notes_on_the_results": {"doubts": ["For Al as an interstitial, or on a site beside an interstitial Si atom, at the boundary: in DD-PBE0, the program doubts its electronic state at its highest point along [1-30].", "For Al as an interstitial, or on a site beside an interstitial Si atom, at the boundary: the final single point at its highest point along [1-30] is magnetic, which lowers it by 0.06 eV in r²SCAN, and it wasn't relaxed in that state.", "For Al as an interstitial, or on a site beside an interstitial Si atom, in the perfect crystal: the final single point at its highest point in any direction is magnetic, which lowers it by 0.11 eV in r²SCAN, and it wasn't relaxed in that state."]}, "run_times": ["search for forms and paths on the learned potential PET-MAD (145 atoms): 2,259 s on 16 vCPUs (AMD EPYC).", "r²SCAN relaxations of forms, paths and saddles in the DFT code, 75 runs (145 to 217 atoms): 121 to 2,303 s each on 8 vCPUs (AMD EPYC, Intel Xeon).", "search for forms and paths on the learned potential PET-MAD, 10 runs (145 to 217 atoms): 3 to 1,611 s each on 8 vCPUs (AMD EPYC, Intel Xeon).", "r²SCAN single point, with a search for lower electronic states, in the DFT code, 12 runs (144 to 217 atoms): 189 to 2,243 s each on 8 vCPUs (AMD EPYC, Intel Xeon).", "HSE06 stresses of the perfect crystal, for its lattice, in the DFT code (2 atoms): 7 s on 16 vCPUs (AMD EPYC).", "HSE06 single point, with a search for lower electronic states, in the DFT code, 7 runs (145 to 217 atoms): 17 to 36 s each on one H200.", "r²SCAN electronic permittivity of the perfect crystal (2 atoms): 3 s on 16 vCPUs (AMD EPYC).", "DD-PBE0 stresses of the perfect crystal, for its lattice, in the DFT code (2 atoms): 12 s on 16 vCPUs (AMD EPYC).", "DD-PBE0 single point, with a search for lower electronic states, in the DFT code, 8 runs (144 to 217 atoms): 19 to 68 s each on one H200.", "PBEsol stresses of the perfect crystal, for its lattice, in the DFT code (2 atoms): 3 s on 16 vCPUs (AMD EPYC).", "PBEsol single point, with a search for lower electronic states, in the DFT code, 9 runs (144 to 217 atoms): 134 to 697 s each on 8 vCPUs (AMD EPYC, Intel Xeon).", "HSE06 single point, with a search for lower electronic states, in the DFT code, 2 runs (144 to 216 atoms): 21 to 27 s each on one H100.", "r²SCAN band edges of the perfect crystal (2 atoms): 3 s on 16 vCPUs (AMD EPYC).", "HSE06 band edges of the perfect crystal (2 atoms): 5 s on 16 vCPUs (AMD EPYC).", "DD-PBE0 band edges of the perfect crystal (2 atoms): 5 s on 16 vCPUs (AMD EPYC).", "PBEsol band edges of the perfect crystal (2 atoms): 3 s on 16 vCPUs (AMD EPYC).", "DD-PBE0 single point, with a search for lower electronic states, in the DFT code (217 atoms): 24 s on one H100."]}